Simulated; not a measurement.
{"film": "amorphous In–Ga–Zn oxide (In:Ga:Zn = 1:2:1)", "defect": "one H in an oxygen vacancy", "series": "Single H atoms in oxygen vacancies in amorphous In–Ga–Zn oxide (In:Ga:Zn = 1:2:1), from site to site", "method": "Plane-wave PAW DFT in our DFT code, at the one k-point (¼, ¼, ¼) and at the film's own fixed lattice. r²SCAN found the structures, with the middle of a smooth cutoff at 330 eV in the searches and then at 540 eV. HSE06, DD-PBE0 and HISS are single points at those structures, at 510 eV. DD-PBE0 has 1/ε∞ = 0.287 of exact exchange, by the film's calculated ε∞, and HISS is a double range-separated hybrid. An even number of electrons was relaxed without spin, and then tested for a lower magnetic state in r²SCAN, but in the hybrids only at saddles with a narrow gap. \"HSE06, relaxed\" is no single point, but has each structure converged again in HSE06. At each charge DFT relaxed starting structures about the site, and for a full shell that stayed there a learned potential proposed more. The lowest form at the site was taken, which needn't be the lowest in the cell. Where hops were searched, it then settled, step by step, into any lower minimum that it reaches with its electrons kept, either over less than 0.2 eV or, if that minimum is no hop away, by a way no higher than its lowest hop. Values are for the settled form unless they say otherwise. Only forms with the H on metal were searched, and a hydroxyl beside trapped electrons may lie lower. Further electrons count as the defect's if a metal within 4.2 Å of the H has a good share of them, so their trap may be a new bond beside it. Some starts at −1 moved metals or an O by 1 to 3 Å to make room for one, and how fast such a form arises is unknown. The learned potential followed up only the first round of those starts, and only where that gave a new or lower form. A hop moves an O or H by over 1.5 Å to another site, or changes what an H is bonded to. It keeps any trapped electrons at every minimum and saddle on its way, and in r²SCAN has a barrier back of at least 0.15 eV. Its barrier is r²SCAN's highest saddle over the start, with no zero-point energy or correction for images. Where it has several, those within 0.1 eV of that one were tested too, and some lower ones, as where its prefactor is large. Its rate adds the waiting time over any of them that lengthens the wait by a quarter or more in some method. An untested one may still be the slowest. A rate is along that one way, and counts no time in any minimum but the start. A hop's end may fall further. A single hop may be undone, so these aren't the activation energies of diffusion. Climbing-image nudged elastic bands (NEBs) ran towards the likeliest neighbouring minima. A saddle was sought at each hump, and any that converged was relaxed down both sides, until saddles, or NEBs with no hump, joined the two ends, or a few rounds had run. The lowest hops found are given, with each sort of end in turn. Rates are from harmonic transition-state theory with quantum modes and no thermal expansion, times Skodje and Truhlar's tunnelling factor for a parabolic barrier. A prefactor is one saddle's rate divided by exp(−barrier/kT), so it includes the zero-point energy, which the barrier leaves out. Every method's rate has r²SCAN's prefactor, in which any other mode within 15 cm⁻¹ of zero counts as 15. The modes are the whole cell's, at the lower cutoff. Structures and charges are r²SCAN's. In, Ga and Zn count as bonded to O within 2.65, 2.35 and 2.5 Å, and to H within 2.45, 2.2 and 2.25. A bond to O is broken or made if it passes that by 0.15 Å on both sides. Coordinates are in Å from the O, the vacant site, the H or the middle of two H.", "film's_making": "The film is modelled by 8 cubic, periodic and stoichiometric cells of 171 atoms, with no surface and no hydrogen of their own. A learned potential cooled each from a melt, at 10 K/ps from 1,900 to 700 K, at no pressure. r²SCAN relaxed the cells to zero pressure, though a cube keeps a shear stress of about 1 GPa, and aged them: it put a vacancy (neutral, and +2) or a proton at each O, or a hydride beside each metal atom, relaxed, undid that and relaxed again, and kept any form that was over 0.04 eV lower with no O–O or metal–metal bond. A wider search can still find lower ones. A sputtered or ALD film isn't made so, and its structure may differ.", "known_errors": "At 34 sites r²SCAN's search was repeated with twice the effort and another seed. Of their 50 lowest barriers, 37 stayed within 0.05 eV. The rest moved by a median of 24%, and three several-fold, mostly as the defect began in another form. At the full cutoff and with opposite finite differences, 12 hops' r²SCAN prefactors moved by 0.08 of a decade (root mean square; 20%), but the harmonic approximation itself wasn't tested. Converged again in cells eight times as large, in r²SCAN at the lower cutoff, 61 barriers moved by 0.10 eV (root mean square; 12% of their mean), and most where the defect rearranges the film widely. Nine more had saddles whose filled level lay over r²SCAN's conduction edge or within 0.3 eV of it, and at least four of those ionised. Even with their electrons kept at the defect, the nine fell by 25% on average (17% in HSE06 at those structures), and two by over 75%. At the same structures, 31 r²SCAN barriers differed in VASP by 0.05 eV (root mean square; 6%). Against the RPA at the same structures, 36 barriers of defects with H were on average 12% lower in r²SCAN, and 7 to 8% in HSE06 and DD-PBE0, while HISS's scattered by 12%. For 24 of bare vacancies, the root mean square difference was 5% in HSE06 and DD-PBE0, 10% in r²SCAN and 14% in HISS.", "lab_check": "We found no measured barrier or rate that is known to be this defect's, so these values are unchecked. Models of films' anneals and transistors' drift that were built on like calculations have missed their tests against measurements.", "cell": {"atoms": "In18 Ga36 Zn18 O99", "side_Å": 12.81, "film's_density_g/cm³": 5.66}, "site": "cell 7, site 159 (Ga2Zn), an O that was chosen at random, apart from its cell's others", "charges": [{"charge": "+1", "start": {"vacant_O_site_in_the_perfect_film": {"its_metals_(and_how_many_O_each_has)": "Ga at 1.84 Å (5 O), Ga at 1.87 Å (4 O), Zn at 2.33 Å (6 O)", "Bader_charge_e": -1.3, "electron's_potential_energy_over_the_mean_at_O_eV": 0.44}, "hydrogen_is": "H on metal", "hydrogen": [{"nearest_O_Å": 2.719, "its_metals": "Ga at 1.57 Å (3 O)", "Bader_charge_e": -0.41}]}, "search": "36 relaxations at neighbouring places, 23 NEBs and 31 saddles", "ionising": "It can give electrons to the conduction band, as it becomes a hydroxyl. In r²SCAN the lowest such way found has its top 2.79 eV over the start. That is only an upper bound, and has no rate, since the band lies well over its true edge at this k-point.", "hops": [{"hop": "from H on metal to a hydroxyl", "saddles_on_the_way": 1, "H_moves_Å": [1.96], "film's_change": {"furthest_move": "Ga by 0.46 Å", "bonds_broken": "1 Ga–O"}, "saddle": {"its_unstable_mode_moves_most": "H", "hydrogen": [{"nearest_O_Å": 1.391, "next_O_Å": 2.37, "between_those_O_Å": 2.81, "nearest_O's_metals": "Zn at 1.97 Å (5 O), Ga at 2.01 Å (5 O), In at 2.16 Å (5 O)", "its_metals": "Ga at 1.89 Å (3 O)", "Bader_charge_e": 0.1}], "atoms_within_3.5_Å_of_the_moving_H_xyz": "H 0.00 0.00 0.00; O 1.11 -0.64 -0.54; Ga -1.86 0.29 -0.13; O -1.51 -1.20 -1.38; Zn 0.49 -0.57 -2.41; Zn -0.59 -1.30 2.32; Ga 0.16 2.49 -1.13; O 1.70 2.29 -0.26; In 2.83 0.60 -0.12; Ga 1.63 -2.54 -0.14; O 1.00 -2.37 1.69; O 0.00 1.50 -2.74; Ga -1.43 -2.80 -0.49; O -1.96 -2.24 1.15; O -2.83 1.06 -1.57; O -1.18 3.25 -0.15", "imaginary_wavenumber_cm⁻¹": 1362}, "end": {"hydrogen_is": "a hydroxyl", "hydrogen": [{"nearest_O_Å": 0.98, "next_O_Å": 2.53, "between_those_O_Å": 2.85, "nearest_O's_metals": "Zn at 2.04 Å (5 O), Ga at 2.06 Å (5 O), In at 2.23 Å (5 O)", "Bader_charge_e": 0.55}], "trapped_electrons": {"of_the_highest_filled_level": "Ga with 3 O has 30% (and gains 0.95 e), Ga with 4 O has 7% (and gains 0.18 e)", "closest_of_those_metals": "Ga–Ga at 2.79 Å, against 3.01 in the perfect film"}}, "end_over_the_start_eV": {"r²SCAN": 0.57, "HSE06": 0.54, "DD-PBE0": 0.57, "HISS": 0.68, "HSE06, relaxed": 0.54}, "barrier_eV": {"r²SCAN": 1.26, "HSE06": 1.33, "DD-PBE0": 1.39, "HISS": 1.59, "HSE06, relaxed": 1.33}, "barrier's_range_across_methods": {"eV": 0.32, "percent_of_their_mean": 23}, "zero-point_change_eV": -0.1, "rates": {"100 °C": {"prefactor_THz": 830.0, "log10_of_the_rate_per_second": {"r²SCAN": -2.1, "HSE06": -3.0, "DD-PBE0": -3.9, "HISS": -6.5, "HSE06, relaxed": -3.1}, "range_in_decades": 4.4, "H's_rate_over_D's": 5.2}, "250 °C": {"prefactor_THz": 190.0, "log10_of_the_rate_per_second": {"r²SCAN": 2.1, "HSE06": 1.5, "DD-PBE0": 0.9, "HISS": -1.0, "HSE06, relaxed": 1.4}, "range_in_decades": 3.1, "H's_rate_over_D's": 2.5}, "400 °C": {"prefactor_THz": 110.0, "log10_of_the_rate_per_second": {"r²SCAN": 4.6, "HSE06": 4.1, "DD-PBE0": 3.6, "HISS": 2.2, "HSE06, relaxed": 4.1}, "range_in_decades": 2.4, "H's_rate_over_D's": 2.0}}}, {"hop": "from H on metal to a hydroxyl", "saddles_on_the_way": 1, "H_moves_Å": [2.03], "film's_change": {"furthest_move": "Ga by 0.74 Å", "move_over_0.5_Å": "1 Ga", "bonds_broken": "1 Ga–O"}, "saddle": {"its_unstable_mode_moves_most": "H", "hydrogen": [{"nearest_O_Å": 1.414, "next_O_Å": 2.58, "between_those_O_Å": 2.78, "nearest_O's_metals": "Ga at 1.84 Å (4 O), Zn at 1.89 Å (5 O), Zn at 2.10 Å (5 O)", "its_metals": "Ga at 1.66 Å (3 O)", "Bader_charge_e": 0.06}], "atoms_within_3.5_Å_of_the_moving_H_xyz": "H 0.00 0.00 0.00; O -0.11 -0.98 -1.02; Ga -1.01 1.23 0.47; Ga -0.19 -2.53 -0.04; O 2.52 -0.52 -0.21; O -1.89 1.36 -1.16; Zn 1.68 -0.39 -1.95; O -0.80 -1.99 1.59; Zn -1.55 -0.73 -2.21; Zn 0.55 -1.04 2.74; Ga 1.29 2.68 -0.65; O 1.10 1.73 -2.27; O -2.50 1.14 1.63; O -0.14 3.16 0.45", "imaginary_wavenumber_cm⁻¹": 1080}, "end": {"hydrogen_is": "a hydroxyl", "hydrogen": [{"nearest_O_Å": 0.985, "next_O_Å": 2.38, "between_those_O_Å": 2.77, "nearest_O's_metals": "Ga at 1.91 Å (4 O), Zn at 1.93 Å (5 O), Zn at 2.34 Å (5 O)", "Bader_charge_e": 0.53}], "trapped_electrons": {"of_the_highest_filled_level": "Ga with 2 O has 34% (and gains 1.08 e)"}}, "end_over_the_start_eV": {"r²SCAN": 1.02, "HSE06": 1.02, "DD-PBE0": 1.07, "HISS": 1.23, "HSE06, relaxed": 1.02}, "barrier_eV": {"r²SCAN": 1.64, "HSE06": 1.73, "DD-PBE0": 1.79, "HISS": 1.93, "HSE06, relaxed": 1.73}, "barrier's_range_across_methods": {"eV": 0.29, "percent_of_their_mean": 17}, "zero-point_change_eV": -0.06, "rates": {"100 °C": {"prefactor_THz": 110.0, "log10_of_the_rate_per_second": {"r²SCAN": -8.1, "HSE06": -9.3, "DD-PBE0": -10.1, "HISS": -12.0, "HSE06, relaxed": -9.3}, "range_in_decades": 3.9, "H's_rate_over_D's": 2.8}, "250 °C": {"prefactor_THz": 52.0, "log10_of_the_rate_per_second": {"r²SCAN": -2.1, "HSE06": -3.0, "DD-PBE0": -3.5, "HISS": -4.9, "HSE06, relaxed": -3.0}, "range_in_decades": 2.8, "H's_rate_over_D's": 1.9}, "400 °C": {"prefactor_THz": 38.0, "log10_of_the_rate_per_second": {"r²SCAN": 1.3, "HSE06": 0.6, "DD-PBE0": 0.2, "HISS": -0.9, "HSE06, relaxed": 0.6}, "range_in_decades": 2.2, "H's_rate_over_D's": 1.7}}}, {"hop": "H moves among the metals", "saddles_on_the_way": 1, "H_moves_Å": [2.77], "film's_change": {"furthest_move": "O by 1.70 Å", "move_over_0.5_Å": "2 O, 2 Ga and 1 Zn", "bonds_broken": "2 Ga–O and 2 Zn–O", "bonds_made": "3 Ga–O and 2 Zn–O"}, "saddle": {"its_unstable_mode_moves_most": "H", "hydrogen": [{"nearest_O_Å": 2.363, "its_metals": "Zn at 1.74 Å (4 O)", "Bader_charge_e": -0.46}], "atoms_within_3.5_Å_of_the_moving_H_xyz": "H 0.00 0.00 0.00; Zn 1.38 -0.41 -0.99; Zn -1.09 -1.26 -1.68; O 0.74 1.55 -1.62; Ga -2.12 -0.47 1.13; O 2.22 -0.82 0.74; O -2.31 0.93 -0.12; Ga 0.85 2.34 0.10; O -1.92 -1.84 -0.14; Zn -1.29 1.56 -1.81; O -1.07 -1.66 2.25; O 0.62 -1.23 -2.71; Ga -0.82 -2.91 0.89; O -0.45 3.14 1.13; O 2.36 2.20 1.04; O -1.70 0.11 -3.02", "imaginary_wavenumber_cm⁻¹": 324}, "end": {"hydrogen_is": "H on metal", "hydrogen": [{"nearest_O_Å": 2.406, "its_metals": "Zn at 1.62 Å (4 O), Zn at 1.74 Å (4 O)", "Bader_charge_e": -0.44}]}, "end_over_the_start_eV": {"r²SCAN": 1.74, "HSE06": 1.69, "DD-PBE0": 1.67, "HISS": 1.66, "HSE06, relaxed": 1.68}, "barrier_eV": {"r²SCAN": 2.04, "HSE06": 2.03, "DD-PBE0": 2.03, "HISS": 2.12, "HSE06, relaxed": 2.02}, "barrier's_range_across_methods": {"eV": 0.1, "percent_of_their_mean": 5}, "zero-point_change_eV": -0.04, "rates": {"100 °C": {"prefactor_THz": 16.0, "log10_of_the_rate_per_second": {"r²SCAN": -14.3, "HSE06": -14.1, "DD-PBE0": -14.2, "HISS": -15.4, "HSE06, relaxed": -14.1}, "range_in_decades": 1.3, "H's_rate_over_D's": 1.8}, "250 °C": {"prefactor_THz": 12.0, "log10_of_the_rate_per_second": {"r²SCAN": -6.5, "HSE06": -6.4, "DD-PBE0": -6.5, "HISS": -7.3, "HSE06, relaxed": -6.4}, "range_in_decades": 1.0, "H's_rate_over_D's": 1.6}, "400 °C": {"prefactor_THz": 10.0, "log10_of_the_rate_per_second": {"r²SCAN": -2.2, "HSE06": -2.1, "DD-PBE0": -2.2, "HISS": -2.8, "HSE06, relaxed": -2.1}, "range_in_decades": 0.7, "H's_rate_over_D's": 1.4}}}]}], "note_on_the_runs": "A run of rough relaxations has up to four, with the time of all and the steps of the longest.", "run_times": ["rough r²SCAN relaxations of a search, in our DFT code, 9 runs (171 atoms): 323 to 628 s each on 8 vCPUs (AMD EPYC).", "rough r²SCAN bands, with their saddles and descents, in our DFT code, 23 runs (171 atoms): 110 to 2,002 s each on 8 vCPUs (AMD EPYC).", "r²SCAN saddle search and single point, in our DFT code, 4 runs (171 atoms): 270 to 798 s each on 8 vCPUs (AMD EPYC, Intel Xeon).", "single points in HSE06, DD-PBE0, HISS, with the search for lower states, in our DFT code, 6 runs (171 atoms): 41 to 62 s each on one H200.", "HSE06 saddle search and single point, in our DFT code, 3 runs (171 atoms): 25 to 29 s each on one H200.", "r²SCAN relaxation and single point, in our DFT code, 3 runs (171 atoms): 165 to 235 s each on 8 vCPUs (AMD EPYC, Intel Xeon).", "HSE06 relaxation and single point, in our DFT code, 3 runs (171 atoms): 27 to 31 s each on one H200.", "the whole cell's rough r²SCAN force constants, by finite differences, in our DFT code, 4 runs (171 atoms): 172 to 214 s each on one H200."]}